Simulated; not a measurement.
{"formula": "SrYAg10", "space_group": "Pmmm", "property": "plasma frequency and Fermi velocity", "method": {"name": "r²SCAN", "program": "The DFT code and BoltzTraP2 26.3.1", "known_error": "In our tests on 28 metals, its plasma frequencies missed the measured ones by 13% in the median and were mostly too high, most of all in the magnets Fe and FeSn, at 1.7 and 2.6 times the measured."}, "notes": ["BoltzTraP2 interpolated the bands from 6770 irreducible k-points. The sums over the Fermi surface are at 300 K, without spin–orbit coupling. The plasma frequency is Drude's, unscreened. All electrons are taken to have one mean free path λ, which isn't calculated. Correlations that make electrons heavier are left out."], "structure": {"cell": {"a": 4.633, "b": 5.601, "c": 9.68}, "sites": [["Sr", "1a", 0, 0, 0], ["Y", "1g", 0, 0.5, 0.5], ["Ag", "1d", 0.5, 0, 0.5], ["Ag", "1f", 0.5, 0.5, 0], ["Ag", "2q", 0, 0, 0.3398], ["Ag", "2r", 0, 0.5, 0.176], ["Ag", "4v", 0.5, 0.2539, 0.2562]], "relaxed_in": "r²SCAN", "starting_structure": "a guess, made by putting other elements into a known structure and scaling its cell"}, "values": {"plasma_frequency_eV": 5.1, "rms_fermi_velocity_1e5_m_per_s": 6.35, "resistivity_times_mean_free_path_1e-16_ohm_m2": 13.8, "lowest_plasma_frequency_eV": 3.9, "highest_plasma_frequency_eV": 6.65, "resistivity_times_mean_free_path_along_best_axis_1e-16_ohm_m2": 9.32, "resistivity_times_mean_free_path_along_worst_axis_1e-16_ohm_m2": 19.5}, "ground_state": {"method": "r²SCAN", "program": "dft", "energy_above_hull_meV_per_atom": 47, "magnetic_order": "none"}, "notes_on_the_results": {"notes": ["The plasma frequency is 6.65 eV along a, 4.31 along c and 3.90 along b, with a root mean square of 5.10. On their own k-mesh, these sums have 0.52 states per eV and atom at the Fermi level.", "The resistivity times λ is 9.32 × 10⁻¹⁶ Ω m² along a, 17.1 along c and 19.5 along b, with a harmonic mean of 13.8."]}, "run_times": {"this_property": ["r²SCAN single point with band energies, 24 runs (12 atoms, 180 k-points): from 15 s (bands at 60 k-points) to 81 s (bands at 320 k-points) on 16 vCPUs (Intel Xeon), summing to 18 min.", "BoltzTraP2, band interpolation and Boltzmann transport, 5 runs (12 atoms, 8 bands): from 6 s (60 irreducible k-points) to 37 s (2,436 irreducible k-points) on 4 vCPUs (Intel Xeon), summing to 69 s.", "BoltzTraP2, band interpolation and Boltzmann transport (12 atoms, 8 bands, 6,770 irreducible k-points): 2.5 min on 32 vCPUs (Intel Xeon).", "Together these used 6.1 vCPU-hours."]}}